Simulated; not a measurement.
{"series": "Wet etching by F⁻, with 4 further water molecules: Si(SiH₃)–SiH₃, with H or F on the centre", "what_changes": "the number of F groups on the centre", "about": "These values are gathered from the members' own records, and the series may have further members that aren't given here. A pair of members is compared in the methods that have both. The methods disagree on it if two put it in opposite orders, each by more than any stated margin, and it's otherwise too close to tell if one is within that margin. Signs are counted likewise. A percentage is null where the mean size is within the margin. Agreement between methods doesn't show that they're right.", "quantities": [{"quantity": "the free-energy barrier at 25 °C, in kJ/mol, as the largest rise from the separate reactants, their complex or an intermediate", "methods_and_checks": ["Each cluster is a free molecule, whose name gives the bond that breaks after a dash, or as atoms 1 and 2 of its SMILES, and one step's rate isn't a film's etch rate. The functionals' values are def2-TZVPD single points by PySCF 2.15.1, in SMD water unless another continuum is named, on B3LYP-D4's structures, which a learned potential proposed, and with B3LYP-D4's vibrations. Any CCSD(T) is Psi4 1.11's DLPNO, with MP2's correction to the basis limit and ωB97M-V's solvation. The separate reactants are the cluster alone, and the etchant with its waters, each at 1 mol/L but for water, which is pure. Every method's barrier is along the path whose top is the lowest found by ωB97M-V, though it may start from a minimum beside that path, and every method's highest free energy is on that same path, which needn't be the lowest by the other methods. These calculations missed their check against measurements. ωB97M-V's barriers are 13 kJ/mol (17%) off on average for molecules in water, and order 49 of 53 clearly different pairs rightly, but its differences are about as far off as the measured ones are large. Against films' etch rates it's 27 kJ/mol (30%) off for Si, Ge and their compounds, and 44 (54%) too low for metals' oxides. It orders only 24 of 35 clear pairs of films rightly, and wrongly makes nitride faster than silica in dilute HF, and Ge slower than Si in H₂O₂."], "members": [{"member": "SiH₂(SiH₃)–SiH₃", "note": "Associative.", "ωB97M-V": 120.2, "PBE0-D3(BJ)": 127.4, "r²SCAN-D4": 127.7, "LC-ωPBE-D3(BJ)": 140.9, "CCSD(T)": 139.0, "ωB97M-V in C-PCM": 116.5}, {"member": "Si(SiH₃)F₂–SiH₃", "note": "Associative.", "ωB97M-V": 64.4, "PBE0-D3(BJ)": 72.8, "r²SCAN-D4": 62.1, "LC-ωPBE-D3(BJ)": 88.4, "CCSD(T)": 79.4, "ωB97M-V in C-PCM": 57.8}], "agreement": {"margin": 4.0, "all methods": {"on_each_member's_sign": {"agree": 2, "disagree": 0}, "on_each_pair's_order": {"agree": 1, "disagree": 0}}, "PBE0-D3(BJ) against ωB97M-V": {"on_each_member's_sign": {"agree": 2, "disagree": 0}, "on_each_pair's_order": {"agree": 1, "disagree": 0}, "mean_difference": 7.8, "mean_absolute_difference_as_percent_of_the_mean_size": 8.5, "mean_absolute_difference_in_changes_between_members_as_percent_of_their_mean_size": 2.2}, "r²SCAN-D4 against ωB97M-V": {"on_each_member's_sign": {"agree": 2, "disagree": 0}, "on_each_pair's_order": {"agree": 1, "disagree": 0}, "mean_difference": 2.6, "mean_absolute_difference_as_percent_of_the_mean_size": 5.3, "mean_absolute_difference_in_changes_between_members_as_percent_of_their_mean_size": 17.6}, "LC-ωPBE-D3(BJ) against ωB97M-V": {"on_each_member's_sign": {"agree": 2, "disagree": 0}, "on_each_pair's_order": {"agree": 1, "disagree": 0}, "mean_difference": 22.4, "mean_absolute_difference_as_percent_of_the_mean_size": 24.2, "mean_absolute_difference_in_changes_between_members_as_percent_of_their_mean_size": 5.9}, "CCSD(T) against ωB97M-V": {"on_each_member's_sign": {"agree": 2, "disagree": 0}, "on_each_pair's_order": {"agree": 1, "disagree": 0}, "mean_difference": 16.9, "mean_absolute_difference_as_percent_of_the_mean_size": 18.3, "mean_absolute_difference_in_changes_between_members_as_percent_of_their_mean_size": 6.8}, "ωB97M-V in C-PCM against ωB97M-V": {"on_each_member's_sign": {"agree": 2, "disagree": 0}, "on_each_pair's_order": {"agree": 1, "disagree": 0}, "mean_difference": -5.15, "mean_absolute_difference_as_percent_of_the_mean_size": 5.6, "mean_absolute_difference_in_changes_between_members_as_percent_of_their_mean_size": 5.2}}}, {"quantity": "the path's highest free energy above the separate reactants at 25 °C, in kJ/mol", "methods_and_checks": ["Each cluster is a free molecule, whose name gives the bond that breaks after a dash, or as atoms 1 and 2 of its SMILES, and one step's rate isn't a film's etch rate. The functionals' values are def2-TZVPD single points by PySCF 2.15.1, in SMD water unless another continuum is named, on B3LYP-D4's structures, which a learned potential proposed, and with B3LYP-D4's vibrations. Any CCSD(T) is Psi4 1.11's DLPNO, with MP2's correction to the basis limit and ωB97M-V's solvation. The separate reactants are the cluster alone, and the etchant with its waters, each at 1 mol/L but for water, which is pure. Every method's barrier is along the path whose top is the lowest found by ωB97M-V, though it may start from a minimum beside that path, and every method's highest free energy is on that same path, which needn't be the lowest by the other methods. These calculations missed their check against measurements. ωB97M-V's barriers are 13 kJ/mol (17%) off on average for molecules in water, and order 49 of 53 clearly different pairs rightly, but its differences are about as far off as the measured ones are large. Against films' etch rates it's 27 kJ/mol (30%) off for Si, Ge and their compounds, and 44 (54%) too low for metals' oxides. It orders only 24 of 35 clear pairs of films rightly, and wrongly makes nitride faster than silica in dilute HF, and Ge slower than Si in H₂O₂."], "members": [{"member": "SiH₂(SiH₃)–SiH₃", "ωB97M-V": 120.2, "PBE0-D3(BJ)": 127.4, "r²SCAN-D4": 127.7, "LC-ωPBE-D3(BJ)": 140.9, "CCSD(T)": 139.0, "ωB97M-V in C-PCM": 116.5}, {"member": "Si(SiH₃)F₂–SiH₃", "ωB97M-V": 64.4, "PBE0-D3(BJ)": 72.8, "r²SCAN-D4": 62.1, "LC-ωPBE-D3(BJ)": 88.4, "CCSD(T)": 79.4, "ωB97M-V in C-PCM": 55.7}], "agreement": {"margin": 4.0, "all methods": {"on_each_member's_sign": {"agree": 2, "disagree": 0}, "on_each_pair's_order": {"agree": 1, "disagree": 0}}, "PBE0-D3(BJ) against ωB97M-V": {"on_each_member's_sign": {"agree": 2, "disagree": 0}, "on_each_pair's_order": {"agree": 1, "disagree": 0}, "mean_difference": 7.8, "mean_absolute_difference_as_percent_of_the_mean_size": 8.5, "mean_absolute_difference_in_changes_between_members_as_percent_of_their_mean_size": 2.2}, "r²SCAN-D4 against ωB97M-V": {"on_each_member's_sign": {"agree": 2, "disagree": 0}, "on_each_pair's_order": {"agree": 1, "disagree": 0}, "mean_difference": 2.6, "mean_absolute_difference_as_percent_of_the_mean_size": 5.3, "mean_absolute_difference_in_changes_between_members_as_percent_of_their_mean_size": 17.6}, "LC-ωPBE-D3(BJ) against ωB97M-V": {"on_each_member's_sign": {"agree": 2, "disagree": 0}, "on_each_pair's_order": {"agree": 1, "disagree": 0}, "mean_difference": 22.4, "mean_absolute_difference_as_percent_of_the_mean_size": 24.2, "mean_absolute_difference_in_changes_between_members_as_percent_of_their_mean_size": 5.9}, "CCSD(T) against ωB97M-V": {"on_each_member's_sign": {"agree": 2, "disagree": 0}, "on_each_pair's_order": {"agree": 1, "disagree": 0}, "mean_difference": 16.9, "mean_absolute_difference_as_percent_of_the_mean_size": 18.3, "mean_absolute_difference_in_changes_between_members_as_percent_of_their_mean_size": 6.8}, "ωB97M-V in C-PCM against ωB97M-V": {"on_each_member's_sign": {"agree": 2, "disagree": 0}, "on_each_pair's_order": {"agree": 1, "disagree": 0}, "mean_difference": -6.2, "mean_absolute_difference_as_percent_of_the_mean_size": 6.7, "mean_absolute_difference_in_changes_between_members_as_percent_of_their_mean_size": 9.0}}}]}